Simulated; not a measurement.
{"film": "amorphous In–Ga–Zn oxide (In:Ga:Zn = 1:1:2)", "defect": "an added H₂ molecule", "series": "H₂ molecules in amorphous In–Ga–Zn oxide (In:Ga:Zn = 1:1:2), from site to site", "method": "Plane-wave PAW DFT in our DFT code, at the one k-point (¼, ¼, ¼) and at the film's own fixed lattice. r²SCAN found the structures, with the middle of a smooth cutoff at 330 eV in the searches and then at 540 eV. HSE06, DD-PBE0 and HISS are single points at those structures, at 510 eV. DD-PBE0 has 1/ε∞ = 0.28 of exact exchange, by the film's calculated ε∞, and HISS is a double range-separated hybrid. An even number of electrons was relaxed without spin, and then tested for a lower magnetic state in r²SCAN, but in the hybrids only at saddles with a narrow gap. \"HSE06, relaxed\" is no single point, but has each structure converged again in HSE06. At each charge DFT relaxed starting structures about the site, and for a full shell that stayed there a learned potential proposed more. The lowest form at the site was taken, which needn't be the lowest in the cell. Where hops were searched, it then settled, step by step, into any lower minimum that it reaches with its electrons kept, either over less than 0.2 eV or, if that minimum is no hop away, by a way no higher than its lowest hop. Values are for the settled form unless they say otherwise. Only intact H₂ was searched, and a split pair may lie lower. Its turning is treated as a harmonic vibration, which is crude in a wide void. A hop moves an O or H by over 1.5 Å to another site, or changes what an H is bonded to. It keeps any trapped electrons at every minimum and saddle on its way, and in r²SCAN has a barrier back of at least 0.15 eV. Its barrier is r²SCAN's highest saddle over the start, with no zero-point energy or correction for images. Where it has several, those within 0.1 eV of that one were tested too, and some lower ones, as where its prefactor is large. Its rate adds the waiting time over any of them that lengthens the wait by a quarter or more in some method. An untested one may still be the slowest. A rate is along that one way, and counts no time in any minimum but the start. A hop's end may fall further. A single hop may be undone, so these aren't the activation energies of diffusion. Climbing-image nudged elastic bands (NEBs) ran towards the likeliest neighbouring minima. A saddle was sought at each hump, and any that converged was relaxed down both sides, until saddles, or NEBs with no hump, joined the two ends, or a few rounds had run. The lowest hops found are given, with each sort of end in turn. Rates are from harmonic transition-state theory with quantum modes and no thermal expansion, times Skodje and Truhlar's tunnelling factor for a parabolic barrier. A prefactor is one saddle's rate divided by exp(−barrier/kT), so it includes the zero-point energy, which the barrier leaves out. Every method's rate has r²SCAN's prefactor, in which any other mode within 15 cm⁻¹ of zero counts as 15. The modes are the whole cell's, at the lower cutoff. Structures and charges are r²SCAN's. In, Ga and Zn count as bonded to O within 2.65, 2.35 and 2.5 Å, and to H within 2.45, 2.2 and 2.25. A bond to O is broken or made if it passes that by 0.15 Å on both sides. Coordinates are in Å from the O, the vacant site, the H or the middle of two H.", "film's_making": "The film is modelled by 8 cubic, periodic and stoichiometric cells of 162 atoms, with no surface and no hydrogen of their own. A learned potential cooled each from a melt, at 30 K/ps from 1,900 to 700 K, at no pressure. Most compositions were cooled more slowly, but those like this one then tend to crystallise. r²SCAN relaxed the cells to zero pressure, though a cube keeps a shear stress of about 1 GPa, and aged them: it put a vacancy (neutral, and +2) or a proton at each O, or a hydride beside each metal atom, relaxed, undid that and relaxed again, and kept any form that was over 0.04 eV lower with no O–O or metal–metal bond. A wider search can still find lower ones. A sputtered or ALD film isn't made so, and its structure may differ.", "known_errors": "At 34 sites r²SCAN's search was repeated with twice the effort and another seed. Of their 50 lowest barriers, 37 stayed within 0.05 eV. The rest moved by a median of 24%, and three several-fold, mostly as the defect began in another form. At the full cutoff and with opposite finite differences, 12 hops' r²SCAN prefactors moved by 0.08 of a decade (root mean square; 20%), but the harmonic approximation itself wasn't tested. Converged again in cells eight times as large, in r²SCAN at the lower cutoff, 61 barriers moved by 0.10 eV (root mean square; 12% of their mean), and most where the defect rearranges the film widely. Nine more had saddles whose filled level lay over r²SCAN's conduction edge or within 0.3 eV of it, and at least four of those ionised. Even with their electrons kept at the defect, the nine fell by 25% on average (17% in HSE06 at those structures), and two by over 75%. At the same structures, 31 r²SCAN barriers differed in VASP by 0.05 eV (root mean square; 6%). Against the RPA at the same structures, 36 barriers of defects with H were on average 12% lower in r²SCAN, and 7 to 8% in HSE06 and DD-PBE0, while HISS's scattered by 12%. For 24 of bare vacancies, the root mean square difference was 5% in HSE06 and DD-PBE0, 10% in r²SCAN and 14% in HISS.", "lab_check": "We found no measured barrier or rate that is known to be this defect's, so these values are unchecked. Models of films' anneals and transistors' drift that were built on like calculations have missed their tests against measurements.", "cell": {"atoms": "In18 Ga18 Zn36 O90", "side_Å": 12.73, "film's_density_g/cm³": 5.67}, "site": "cell 8, site 100, an O that was chosen beside its cell's widest void", "charges": [{"charge": "0", "start": {"hydrogen_is": "H₂", "hydrogen": [{"nearest_O_Å": 2.166, "other_H_Å": 0.748, "Bader_charge_e": 0.02}, {"nearest_O_Å": 2.137, "its_metals": "Zn at 2.17 Å (4 O)", "other_H_Å": 0.748, "Bader_charge_e": -0.04}]}, "search": "33 relaxations at neighbouring places, 30 NEBs and 36 saddles", "ionising": "It can give electrons to the conduction band, as it becomes two hydroxyls. In r²SCAN the lowest such way found has its top 1.84 eV over the start. That is only an upper bound, and has no rate, since the band lies well over its true edge at this k-point.", "hops": [{"hop": "from H₂ to one H on metal and a hydroxyl", "saddles_on_the_way": 1, "H_moves_Å": [0.92, 1.22], "film's_change": {"furthest_move": "Zn by 0.64 Å", "move_over_0.5_Å": "1 Zn", "bonds_broken": "1 Zn–O"}, "saddle": {"its_unstable_mode_moves_most": "H", "hydrogen": [{"nearest_O_Å": 2.221, "its_metals": "Zn at 1.74 Å (3 O)", "other_H_Å": 0.948, "Bader_charge_e": -0.37}, {"nearest_O_Å": 1.282, "next_O_Å": 2.71, "between_those_O_Å": 3.17, "nearest_O's_metals": "Zn at 2.11 Å (4 O), In at 2.22 Å (6 O), In at 2.31 Å (6 O), In at 2.35 Å (6 O)", "other_H_Å": 0.948, "Bader_charge_e": 0.38}], "atoms_within_3.5_Å_of_the_moving_H_xyz": "H 0.00 0.00 0.00; H -0.92 -0.22 0.04; O 1.17 0.50 -0.14; Zn -0.03 1.14 -1.74; Zn -1.73 -1.04 -1.26; O 0.61 -2.06 1.65; In 2.33 -1.31 0.71; O -0.17 0.87 2.65; In 1.31 1.93 1.56; O -0.64 -0.45 -2.75; Ga -0.37 -0.94 2.72; O -1.68 2.25 -1.29; O -2.04 -1.34 2.01; O 1.87 -2.38 -1.11; O -1.67 -2.88 -0.71", "imaginary_wavenumber_cm⁻¹": 770}, "end": {"hydrogen_is": "one H on metal and a hydroxyl", "hydrogen": [{"nearest_O_Å": 2.367, "its_metals": "Zn at 1.69 Å (3 O), Zn at 1.81 Å (3 O)", "other_H_Å": 1.43, "Bader_charge_e": -0.46}, {"nearest_O_Å": 0.985, "next_O_Å": 2.75, "between_those_O_Å": 3.03, "nearest_O's_metals": "In at 2.22 Å (6 O), In at 2.23 Å (6 O), In at 2.30 Å (6 O)", "other_H_Å": 1.43, "Bader_charge_e": 0.56}]}, "end_over_the_start_eV": {"r²SCAN": 0.18, "HSE06": 0.12, "DD-PBE0": 0.11, "HISS": 0.09, "HSE06, relaxed": 0.11}, "barrier_eV": {"r²SCAN": 0.47, "HSE06": 0.5, "DD-PBE0": 0.52, "HISS": 0.59, "HSE06, relaxed": 0.5}, "barrier's_range_across_methods": {"eV": 0.12, "percent_of_their_mean": 22}, "zero-point_change_eV": -0.04, "rates": {"100 °C": {"prefactor_THz": 20.0, "log10_of_the_rate_per_second": {"r²SCAN": 6.9, "HSE06": 6.5, "DD-PBE0": 6.3, "HISS": 5.4, "HSE06, relaxed": 6.5}, "range_in_decades": 1.6, "H's_rate_over_D's": 2.6}, "250 °C": {"prefactor_THz": 9.9, "log10_of_the_rate_per_second": {"r²SCAN": 8.4, "HSE06": 8.2, "DD-PBE0": 8.0, "HISS": 7.3, "HSE06, relaxed": 8.2}, "range_in_decades": 1.1, "H's_rate_over_D's": 2.2}, "400 °C": {"prefactor_THz": 6.5, "log10_of_the_rate_per_second": {"r²SCAN": 9.3, "HSE06": 9.0, "DD-PBE0": 8.9, "HISS": 8.4, "HSE06, relaxed": 9.0}, "range_in_decades": 0.9, "H's_rate_over_D's": 2.0}}}, {"hop": "from H₂ to one H on metal and a hydroxyl", "saddles_on_the_way": 1, "H_moves_Å": [1.6, 0.53], "film's_change": {"furthest_move": "Zn by 0.72 Å", "move_over_0.5_Å": "1 Zn", "bonds_broken": "1 Zn–O"}, "saddle": {"its_unstable_mode_moves_most": "H", "hydrogen": [{"nearest_O_Å": 1.316, "next_O_Å": 2.46, "between_those_O_Å": 2.78, "nearest_O's_metals": "Ga at 1.88 Å (4 O), Zn at 2.03 Å (4 O), In at 2.24 Å (6 O)", "other_H_Å": 0.967, "Bader_charge_e": 0.39}, {"nearest_O_Å": 2.273, "its_metals": "Zn at 1.89 Å (3 O), Zn at 2.22 Å (4 O)", "other_H_Å": 0.967, "Bader_charge_e": -0.39}], "atoms_within_3.5_Å_of_the_moving_H_xyz": "H 0.00 0.00 0.00; H -0.23 -0.30 -0.89; O 0.51 0.27 1.18; Ga 0.52 -1.56 1.65; O -1.16 -1.95 0.96; O 2.28 0.02 -1.23; In 2.29 1.40 0.44; O -2.47 1.19 0.19; Zn 0.93 0.55 -2.58; Zn -0.80 -1.50 -2.23; Zn -0.73 0.90 2.67; O -0.77 1.75 -2.38; Ga -2.38 0.97 -1.68; O 1.51 -2.61 0.54; O -2.65 -0.91 -1.81", "imaginary_wavenumber_cm⁻¹": 820}, "end": {"hydrogen_is": "one H on metal and a hydroxyl", "hydrogen": [{"nearest_O_Å": 0.981, "next_O_Å": 2.4, "between_those_O_Å": 3.17, "nearest_O's_metals": "Ga at 1.93 Å (4 O), Zn at 2.09 Å (4 O), In at 2.36 Å (6 O)", "other_H_Å": 1.927, "Bader_charge_e": 0.6}, {"nearest_O_Å": 2.515, "its_metals": "Zn at 1.65 Å (3 O), Zn at 1.82 Å (4 O)", "other_H_Å": 1.927, "Bader_charge_e": -0.44}]}, "end_over_the_start_eV": {"r²SCAN": 0.08, "HSE06": 0.04, "DD-PBE0": 0.05, "HISS": 0.09, "HSE06, relaxed": 0.04}, "barrier_eV": {"r²SCAN": 0.54, "HSE06": 0.59, "DD-PBE0": 0.62, "HISS": 0.74, "HSE06, relaxed": 0.59}, "barrier's_range_across_methods": {"eV": 0.2, "percent_of_their_mean": 32}, "zero-point_change_eV": -0.06, "rates": {"100 °C": {"prefactor_THz": 32.0, "log10_of_the_rate_per_second": {"r²SCAN": 6.2, "HSE06": 5.6, "DD-PBE0": 5.2, "HISS": 3.5, "HSE06, relaxed": 5.6}, "range_in_decades": 2.7, "H's_rate_over_D's": 3.1}, "250 °C": {"prefactor_THz": 12.0, "log10_of_the_rate_per_second": {"r²SCAN": 7.9, "HSE06": 7.4, "DD-PBE0": 7.1, "HISS": 6.0, "HSE06, relaxed": 7.4}, "range_in_decades": 1.9, "H's_rate_over_D's": 2.5}, "400 °C": {"prefactor_THz": 7.1, "log10_of_the_rate_per_second": {"r²SCAN": 8.8, "HSE06": 8.4, "DD-PBE0": 8.2, "HISS": 7.3, "HSE06, relaxed": 8.5}, "range_in_decades": 1.5, "H's_rate_over_D's": 2.2}}}, {"hop": "H₂ moves to another place", "saddles_on_the_way": 1, "H_moves_Å": [4.72, 5.08], "film's_change": {"furthest_move": "O by 0.54 Å", "move_over_0.5_Å": "1 O"}, "saddle": {"its_unstable_mode_moves_most": "H", "hydrogen": [{"nearest_O_Å": 1.579, "its_metals": "Zn at 1.80 Å (4 O), Zn at 1.96 Å (4 O)", "other_H_Å": 0.795, "Bader_charge_e": 0.14}, {"nearest_O_Å": 2.119, "its_metals": "Zn at 1.73 Å (4 O), Zn at 2.06 Å (4 O)", "other_H_Å": 0.795, "Bader_charge_e": -0.13}], "atoms_within_3.5_Å_of_the_moving_H_xyz": "H 0.00 0.00 0.00; H -0.42 -0.42 0.53; Zn -0.35 -1.37 -1.01; Zn -0.80 1.31 1.37; O 0.95 1.87 0.33; O 1.01 -0.20 -1.93; O -0.88 -0.64 2.02; Ga 1.10 1.64 -1.52; O 2.24 -1.16 1.03; Zn 0.89 -1.32 2.40; O -1.64 -0.14 -2.44; O -2.08 -2.11 -0.51; O -2.31 1.97 0.45; O 0.43 -3.07 -0.30; O -0.41 2.56 -1.98; Ga 2.23 -2.69 0.09", "imaginary_wavenumber_cm⁻¹": 266}, "end": {"hydrogen_is": "H₂", "hydrogen": [{"nearest_O_Å": 2.23, "its_metals": "Zn at 2.12 Å (4 O), Zn at 2.23 Å (4 O)", "other_H_Å": 0.751, "Bader_charge_e": -0.07}, {"nearest_O_Å": 2.071, "its_metals": "Zn at 2.23 Å (4 O)", "other_H_Å": 0.751, "Bader_charge_e": 0.05}]}, "end_over_the_start_eV": {"r²SCAN": 0.54, "HSE06": 0.56, "DD-PBE0": 0.56, "HISS": 0.61, "HSE06, relaxed": 0.55}, "barrier_eV": {"r²SCAN": 1.57, "HSE06": 1.52, "DD-PBE0": 1.52, "HISS": 1.57, "HSE06, relaxed": 1.53}, "barrier's_range_across_methods": {"eV": 0.05, "percent_of_their_mean": 3}, "zero-point_change_eV": 0.06, "rates": {"100 °C": {"prefactor_THz": 0.94, "log10_of_the_rate_per_second": {"r²SCAN": -9.2, "HSE06": -8.6, "DD-PBE0": -8.6, "HISS": -9.2, "HSE06, relaxed": -8.6}, "range_in_decades": 0.7, "H's_rate_over_D's": 1.0}, "250 °C": {"prefactor_THz": 1.4, "log10_of_the_rate_per_second": {"r²SCAN": -3.0, "HSE06": -2.5, "DD-PBE0": -2.6, "HISS": -3.0, "HSE06, relaxed": -2.6}, "range_in_decades": 0.5, "H's_rate_over_D's": 1.2}, "400 °C": {"prefactor_THz": 1.5, "log10_of_the_rate_per_second": {"r²SCAN": 0.5, "HSE06": 0.8, "DD-PBE0": 0.8, "HISS": 0.4, "HSE06, relaxed": 0.8}, "range_in_decades": 0.4, "H's_rate_over_D's": 1.3}}}]}], "note_on_the_runs": "A run of rough relaxations has up to four, with the time of all and the steps of the longest.", "run_times": ["rough r²SCAN relaxations of a search, in our DFT code, 9 runs (164 atoms): 69 to 463 s each on 8 vCPUs (AMD EPYC, Intel Xeon).", "rough r²SCAN bands, with their saddles and descents, in our DFT code, 30 runs (164 atoms): 164 to 2,188 s each on 8 vCPUs (AMD EPYC, Intel Xeon).", "r²SCAN saddle search and single point, in our DFT code, 4 runs (164 atoms): 264 to 399 s each on 8 vCPUs (AMD EPYC).", "single points in HSE06, DD-PBE0, HISS, with the search for lower states, in our DFT code, 6 runs (164 atoms): 36 to 55 s each on one H200.", "HSE06 saddle search and single point, in our DFT code, 3 runs (164 atoms): 29 to 36 s each on one H200.", "r²SCAN relaxation and single point, in our DFT code, 3 runs (164 atoms): 219 to 241 s each on 8 vCPUs (AMD EPYC, Intel Xeon).", "HSE06 relaxation and single point, in our DFT code, 3 runs (164 atoms): 20 to 24 s each on one H200.", "the whole cell's rough r²SCAN force constants, by finite differences, in our DFT code, 4 runs (164 atoms): 153 to 193 s each on one H200."]}